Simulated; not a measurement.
{"formula": "Y5MgGa4", "space_group": "P4/mmm", "property": "orbital make-up of the electronic states", "method": {"name": "r²SCAN, with Löwdin's projections of the states", "program": "our DFT code", "known_error": "In our tests on 61 crystals, our DFT code and VASP agreed within 0.05 eV on a centre and 1 point on a share nine times in ten, but another choice of orbitals often changes a share by 10 to 60% of itself, and typically moves a centre by 0.1 eV, or by 0.3 for an early metal's d and 0.7 for a metal's p."}, "notes": ["Our DFT code projects the states on free atoms' orbitals, made orthogonal by Löwdin's method, and our own script averages over energy, so counts and shares are approximate.", "A shell's centre is the mean energy of the middle 80% of its filled states, over all its element's atoms, and its marks are the means around their 10% and 90% points. Its count includes its share of the bonds, so a formally empty shell has one too.", "Energies are from the Fermi level, and states are counted down to −17 eV. A shell may have gaps between its marks, so its centre is a mean and needn't be a level. Weight in a distant band can pull a mark far out, and the centre too.", "Densities of states are of both spins, and are converged to about 5%, except beside narrow peaks and in dips. Those at the Fermi level are averaged over about 0.1 eV, so beside a steep edge they take in its tail.", "The rest of the states lies in shells that aren't named, such as most elements' outer s, or in no orbital, as between the atoms. Most metals' empty p shells aren't projected on, so their neighbours' counts and shares take in part of that weight.", "The d shell of Y is wide enough to take in part of the neighbours' states, so its weight in the filled states and at the Fermi level can be too high."], "values": {"filled_shells": {"Y 4d": {"electrons_per_atom": 2.2, "centre_eV": -1.96, "lower_mark_eV": -5.9, "upper_mark_eV": -0.3}, "Ga 4s": {"electrons_per_atom": 1.2, "centre_eV": -6.48, "lower_mark_eV": -7.7, "upper_mark_eV": -3.8}, "Ga 4p": {"electrons_per_atom": 2.2, "centre_eV": -2.1, "lower_mark_eV": -4.9, "upper_mark_eV": -0.7}}, "states_at_the_fermi_level_per_eV_per_atom": 0.47, "mean_states_per_eV_per_atom_in_ranges_from_the_fermi_level": {"−1.5 to 0 eV": 0.6, "−0.3 to 0 eV": 0.51, "0 to 0.3 eV": 0.47, "0 to 1.5 eV": 0.9}, "shares_at_the_fermi_level_percent": {"Y 4d": 67, "Ga 4p": 19, "Ga 4s": 4, "the rest": 10}, "states_at_the_fermi_level_per_eV_per_atom_of_its_element": {"Y 4d": 0.64, "Ga 4s": 0.047, "Ga 4p": 0.22}}, "structure": {"cell": {"a": 3.604, "c": 18.156}, "sites": [["Y", "1a", 0, 0, 0], ["Y", "2g", 0, 0, 0.1944], ["Y", "2g", 0, 0, 0.388], ["Mg", "1d", 0.5, 0.5, 0.5], ["Ga", "2h", 0.5, 0.5, 0.0972], ["Ga", "2h", 0.5, 0.5, 0.2947]], "relaxed_in": "r²SCAN", "starting_structure": "a guess, made by putting other elements into a known structure and scaling its cell"}, "ground_state": {"method": "r²SCAN", "program": "our DFT code", "energy_above_hull_meV_per_atom": 109, "magnetic_order": "none"}, "notes_on_the_results": {"notes": ["Within 1.5 eV of the Fermi level the density of states, per eV and atom and averaged over about 0.1 eV, is highest (1.45) at +1.00 eV. Within 1.5 eV of the Fermi level it is lowest (0.45) at +0.25 eV."]}, "run_times": {"this_property": ["Our DFT code, r²SCAN single point with density of states (10 atoms, 300 k-points, 1,296-point k-mesh for the density of states): 20 s on 16 vCPUs (AMD EPYC)."]}}